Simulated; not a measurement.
{"material": "I4/mmm BaO₂(110) on P-62m SrAs(10-10)", "family": "junctions of semiconductors and insulators", "design": {"substrate": "SrAs", "film": "BaO2", "fit": 1}, "method": "One abrupt interface between two stoichiometric slabs in vacuum, at 0 K, with the film strained to the substrate. Indices are on the axes of each space group's standard setting. Each crystal was relaxed beforehand in r²SCAN+rVV10 in VASP. The learned potential PET-MAD ranked its faces and endings, and with D3 chose the arrangement, and but for magnetic metals and some other magnets set the film's thinning and inner displacements and each slab's far face, which DFT holds as they are. r²SCAN+rVV10 in our DFT code (PAW, 480 eV, dipole correction) relaxed up to 6 Å on each side of the interface, and the same atoms of each slab alone, for up to three pairs of endings. The values are those of the pair with the highest work of separation less the cost of its two cuts, which is the potential's less what the bare slabs gain in DFT. Band edges are those of the unstrained bulk crystals in HSE06, plus any spin–orbit shift from r²SCAN in VASP, lined up by the atoms' potentials in each slab's middle, and followed to the interface along any field there.", "check_against_measurements": {"summary": "The valence offsets were compared with published measurements on 103 pairs, whatever face was measured, and the conduction offsets on 40, many of them derived from measured gaps. They were 0.91 and 0.93 eV off (root mean square). Half of the valence offsets were within 0.38 eV, but 19 missed by over 1 eV, and the worst by 3.9 eV. Sorted afterwards, those with a face that is said to be made neutral by a partly filled plane, or with a warning of a field, did no better than predicting no change, and those with a gap of over 6 eV were about 1.2 eV off. The work and the dipole are unchecked. About a fifth of the library was added after this comparison: most of its magnets, ordered alloys and semimetals, every crystal of over 24 atoms, and those with Pr, Nd or a noble gas.", "properties": {"valence offset": {"bar": "missed, with a mean error in a change of 0.92 eV, against a bar of 0.35 and 1.76 for predicting no change", "least_change_taken_as_resolved": "0.95 eV"}, "conduction offset": {"bar": "missed, with a mean error in a change of 0.70 eV, against a bar of 0.35 and 1.42 for predicting no change", "least_change_taken_as_resolved": "0.95 eV"}}}, "known_limit": "Our DFT code often warns that a k-mesh, which is shifted off Γ, lacks the crystal's symmetry. For 107 bulk crystals with that warning, the HSE06 gaps were within 0.1 eV of VASP's. Its effect on the slabs is untested.", "warnings": ["Nothing tests how far the two crystals would react in time, or whether this interface could be grown. Other faces, endings or oxygen contents can give very different values."], "caution": "Some of these results are doubtful; see the notes after them.", "substrate": {"formula": "SrAs", "space_group": "P-62m", "lattice_lengths_A": [8.263, 8.263, 6.242], "face": "(10-10)", "cells_in_the_ending": 1, "outer_planes_before_relaxing": "SrAs₂, Sr at 0.3 Å, Sr₂As₂ at 2.5 Å", "on_the_relaxed_bare_face": "each element's outermost atom lies at a depth of 0.0 Å for Sr and 0.0 Å for As", "hse06_gap_eV": 0.57, "r2scan_rvv10_gap_without_spin_orbit_coupling_eV": 0.3, "spin_orbit_coupling_included": true, "bare_ionisation_energy_eV": 3.25, "bare_electron_affinity_eV": 2.68}, "film": {"formula": "BaO2", "space_group": "I4/mmm", "lattice_lengths_A": [3.79, 3.79, 6.813], "face": "(110)", "cells_in_the_ending": 1, "outer_planes_before_relaxing": "BaO₂, BaO₂ at 2.7 Å", "on_the_relaxed_bare_face": "each element's outermost atom lies at a depth of 0.0 Å for O and 0.0 Å for Ba", "note": "The lattice lengths are the unstrained crystal's, and the bare levels the strained film's.", "hse06_gap_eV": 3.86, "r2scan_rvv10_gap_without_spin_orbit_coupling_eV": 2.68, "spin_orbit_coupling_included": true, "bare_ionisation_energy_eV": 4.36, "bare_electron_affinity_eV": 0.5}, "fit": "6 cells of BaO₂(110) on 2 of SrAs(10-10), with [1-10] along [1-213], in 103.2 Å² and 222 atoms; the film is strained by −1.7% and −4.2% in the plane and +1.9% along its normal", "values": {"valence_offset_eV": -2.89, "conduction_offset_eV": 0.39, "work_of_separation_J_per_m2": 0.78, "shortest_distance_across_A": 2.49, "interface_dipole_eV": -1.78, "alignment": "straddling (type I), with the lower conduction edge in SrAs and the higher valence edge in SrAs"}, "standard_errors": {}, "definitions": {"valence_offset_eV": "The film's valence edge less the substrate's.", "conduction_offset_eV": "The film's conduction edge less the substrate's.", "work_of_separation_J_per_m2": "The energy to part the interface into two relaxed slabs, with the film still strained.", "shortest_distance_across_A": "The shortest distance between an atom of the substrate and one of the film.", "interface_dipole_eV": "How far joining raises the film's levels against the substrate's, from where a common vacuum level puts them."}, "search": ["the learned potential PET-MAD, with D3's dispersion, relaxed 32 placings, and has a work of separation of 0.83 J/m² for this one", "SrAs ends, before relaxing and in one cell of its face, in SrAs₂, Sr at 0.3 Å, Sr₂As₂ at 2.5 Å", "BaO₂ ends, before relaxing and in one cell of its face, in BaO₂, BaO₂ at 2.7 Å"], "other_endings": [], "bonding": "shortest distance across 2.49 Å (O–Sr, the film's atom first); contacts within 1.17 times their covalent radii and 0.7 Å of both atoms' shortest: O–Sr 6.8 per nm² at 2.49–3.04 Å, Ba–As 4.8 per nm² at 3.22–3.87 Å", "structure": {"cell_A": [[6.242, 8.263, 0.0], [-6.242, 8.263, 0.0], [0.0, 0.0, 60.48]], "symbols": "Sr As As Sr Sr Sr As As Sr As As Sr Sr As As Sr Sr Sr As As Sr As As Sr Sr As As Sr Sr Sr As As Sr As As Sr Sr As As Sr Sr Sr As As Sr As As Sr Sr As As Sr Sr Sr As As Sr As As Sr Sr As As Sr Sr Sr As As Sr As As Sr Sr As As Sr Sr Sr As As Sr As As Sr Sr As As Sr Sr Sr As As Sr As As Sr Ba O O Ba O O Ba O O Ba O O Ba O O Ba O O Ba O O Ba O O Ba O O Ba O O Ba O O Ba O O Ba O O Ba O O Ba O O Ba O O Ba O O Ba O O Ba O O Ba O O Ba O O Ba O O Ba O O Ba O O Ba O O Ba O O Ba O O Ba O O Ba O O Ba O O Ba O O Ba O O Ba O O Ba O O Ba O O Ba O O Ba O O Ba O O Ba O O Ba O O Ba O O Ba O O", "substrate_atoms": 96, "positions_from_the_learned_potential_A": [[-3.12, 10.59, 7.41], [4.99, 8.29, 7.49], [1.25, 8.29, 7.5], [0.0, 5.6, 7.63], [-0.0, 1.59, 9.85], [3.12, 7.09, 9.79], [-1.86, 12.41, 9.69], [1.87, 4.14, 9.69], [-0.0, 5.41, 12.0], [-1.28, 8.26, 12.16], [-4.97, 8.26, 12.16], [-3.12, 10.93, 12.32], [3.12, 6.8, 14.39], [-1.28, 12.39, 14.55], [1.28, 4.13, 14.55], [-0.0, 1.28, 14.71], [-0.0, 5.7, 16.93], [-3.12, 11.2, 16.93], [-1.88, 8.26, 16.93], [-4.37, 8.26, 16.93], [0.0, 1.28, 19.16], [-1.28, 12.39, 19.32], [1.28, 4.13, 19.32], [3.12, 6.8, 19.48], [-3.12, 10.93, 21.55], [4.97, 8.26, 21.71], [1.28, 8.26, 21.71], [0.0, 5.41, 21.87], [0.0, 1.57, 24.09], [3.12, 7.06, 24.09], [-1.88, 12.39, 24.09], [1.88, 4.13, 24.09], [-0.0, 5.41, 26.31], [-1.28, 8.26, 26.48], [-4.97, 8.26, 26.48], [-3.12, 10.93, 26.63], [3.12, 6.8, 28.71], [-1.28, 12.39, 28.86], [1.28, 4.13, 28.86], [0.0, 1.28, 29.03], [-0.01, 5.7, 31.14], [-3.07, 11.19, 31.29], [-1.83, 8.3, 31.21], [-4.34, 8.29, 31.27], [-0.11, 1.24, 33.59], [-1.22, 12.53, 33.61], [1.17, 3.98, 33.36], [2.77, 6.52, 33.82], [3.12, 10.59, 7.41], [-1.25, 8.29, 7.49], [-5.0, 8.29, 7.5], [0.0, 13.87, 7.63], [-0.0, 9.85, 9.85], [-3.12, 7.09, 9.79], [-1.86, 4.14, 9.69], [1.87, 12.41, 9.69], [-0.0, 13.68, 12.0], [4.97, 8.26, 12.16], [1.28, 8.26, 12.16], [3.12, 10.93, 12.32], [-3.12, 6.8, 14.39], [-1.28, 4.13, 14.55], [1.28, 12.39, 14.55], [-0.0, 9.54, 14.71], [0.0, 13.96, 16.93], [3.12, 11.2, 16.93], [4.37, 8.26, 16.93], [1.88, 8.26, 16.93], [-0.0, 9.54, 19.16], [-1.28, 4.13, 19.32], [1.28, 12.39, 19.32], [-3.12, 6.8, 19.48], [3.12, 10.93, 21.55], [-1.28, 8.26, 21.71], [-4.97, 8.26, 21.71], [-0.0, 13.68, 21.87], [0.0, 9.83, 24.09], [-3.12, 7.06, 24.09], [-1.88, 4.13, 24.09], [1.88, 12.39, 24.09], [0.0, 13.68, 26.31], [4.97, 8.26, 26.48], [1.28, 8.26, 26.48], [3.12, 10.93, 26.63], [-3.12, 6.8, 28.71], [-1.28, 4.13, 28.86], [1.28, 12.39, 28.86], [0.0, 9.54, 29.03], [-0.0, 14.01, 31.24], [3.08, 11.18, 31.25], [4.31, 8.24, 31.33], [1.82, 8.24, 31.27], [0.13, 9.58, 33.68], [-1.29, 4.11, 33.42], [1.3, 12.53, 33.59], [-2.87, 6.72, 33.58], [1.19, 3.05, 53.07], [-1.99, 5.56, 53.05], [-0.82, 4.67, 53.05], [-1.41, 5.12, 50.37], [0.6, 3.5, 50.4], [-3.42, 6.74, 50.4], [0.15, 7.18, 47.65], [-1.99, 5.56, 47.64], [-0.83, 4.67, 47.65], [-1.41, 5.12, 44.92], [0.61, 3.5, 44.91], [-3.43, 6.74, 44.92], [0.15, 7.18, 42.18], [-1.99, 5.56, 42.18], [-0.83, 4.67, 42.19], [-1.44, 5.06, 39.47], [0.63, 3.48, 39.37], [-3.43, 6.77, 39.43], [0.05, 7.13, 36.7], [-2.02, 5.51, 36.81], [-0.85, 4.64, 36.92], [-4.01, 7.18, 53.07], [-0.95, 1.43, 53.05], [0.22, 0.54, 53.05], [-0.37, 0.98, 50.37], [-4.6, 7.63, 50.4], [3.86, 10.87, 50.4], [1.19, 3.05, 47.65], [-0.95, 1.43, 47.64], [0.21, 0.54, 47.65], [-0.37, 0.99, 44.92], [-4.59, 7.63, 44.91], [3.86, 10.87, 44.92], [1.19, 3.05, 42.18], [-0.95, 1.43, 42.18], [0.21, 0.54, 42.19], [-0.37, 1.04, 39.51], [-4.61, 7.67, 39.36], [3.79, 10.83, 39.03], [1.16, 3.24, 36.58], [-0.87, 1.31, 36.06], [0.42, 0.56, 36.02], [3.27, 11.31, 53.07], [0.09, 13.83, 53.05], [1.26, 12.93, 53.05], [0.67, 13.38, 50.37], [2.69, 11.76, 50.4], [4.9, 6.74, 50.4], [-4.01, 7.18, 47.65], [0.09, 13.83, 47.64], [1.25, 12.94, 47.65], [0.67, 13.38, 44.92], [2.69, 11.76, 44.91], [4.9, 6.74, 44.92], [-4.01, 7.18, 42.18], [0.09, 13.83, 42.18], [1.25, 12.94, 42.19], [0.69, 13.34, 39.57], [2.71, 11.69, 39.59], [4.91, 6.79, 39.41], [-3.97, 7.06, 36.82], [0.2, 13.79, 36.99], [1.32, 12.86, 37.1], [4.31, 7.18, 53.07], [1.13, 9.69, 53.05], [2.3, 8.8, 53.05], [1.71, 9.25, 50.37], [3.73, 7.63, 50.4], [-0.3, 10.87, 50.4], [3.27, 11.31, 47.65], [1.13, 9.69, 47.64], [2.3, 8.8, 47.65], [1.71, 9.25, 44.92], [3.73, 7.63, 44.91], [-0.31, 10.87, 44.92], [3.27, 11.31, 42.18], [1.13, 9.69, 42.18], [2.3, 8.8, 42.19], [1.71, 9.27, 39.51], [3.72, 7.68, 39.28], [-0.3, 10.83, 39.38], [3.28, 11.38, 36.19], [1.21, 9.46, 36.09], [1.89, 8.51, 35.16], [-0.89, 11.31, 53.07], [2.17, 5.56, 53.05], [3.34, 4.67, 53.05], [2.75, 5.12, 50.37], [-1.48, 11.76, 50.4], [0.74, 6.74, 50.4], [4.31, 7.18, 47.65], [2.17, 5.56, 47.64], [3.34, 4.67, 47.65], [2.75, 5.12, 44.92], [-1.47, 11.76, 44.91], [0.73, 6.74, 44.92], [4.31, 7.18, 42.18], [2.17, 5.56, 42.18], [3.34, 4.67, 42.19], [2.75, 5.12, 39.51], [-1.48, 11.73, 39.36], [0.76, 6.74, 39.38], [4.56, 7.08, 36.8], [2.38, 5.76, 36.39], [3.31, 4.73, 36.93], [0.15, 7.18, 53.07], [-3.03, 9.69, 53.05], [-1.86, 8.8, 53.05], [-2.45, 9.25, 50.37], [-0.44, 7.63, 50.4], [1.78, 2.61, 50.4], [-0.89, 11.31, 47.65], [-3.03, 9.69, 47.64], [-1.87, 8.8, 47.65], [-2.45, 9.25, 44.92], [-0.43, 7.63, 44.91], [1.78, 2.61, 44.92], [-0.89, 11.31, 42.18], [-3.03, 9.69, 42.18], [-1.87, 8.8, 42.19], [-2.42, 9.23, 39.52], [-0.43, 7.63, 39.34], [1.8, 2.56, 39.25], [-0.83, 11.42, 36.66], [-2.05, 8.92, 36.63], [-1.93, 8.37, 35.25]], "relaxed_positions_A": [[-3.12, 10.59, 7.41], [4.99, 8.29, 7.49], [1.25, 8.29, 7.5], [0.0, 5.6, 7.63], [-0.0, 1.59, 9.85], [3.12, 7.09, 9.79], [-1.86, 12.41, 9.69], [1.87, 4.14, 9.69], [0.0, 5.41, 12.0], [-1.28, 8.26, 12.16], [-4.97, 8.26, 12.16], [-3.12, 10.93, 12.32], [3.12, 6.8, 14.39], [-1.28, 12.39, 14.55], [1.28, 4.13, 14.55], [0.0, 1.28, 14.71], [0.0, 5.7, 16.93], [-3.12, 11.2, 16.93], [-1.88, 8.26, 16.93], [-4.37, 8.26, 16.93], [0.0, 1.28, 19.16], [-1.28, 12.39, 19.32], [1.28, 4.13, 19.32], [3.12, 6.8, 19.48], [-3.12, 10.93, 21.55], [4.97, 8.26, 21.71], [1.28, 8.26, 21.71], [0.0, 5.41, 21.87], [0.0, 1.57, 24.09], [3.12, 7.06, 24.09], [-1.88, 12.39, 24.09], [1.88, 4.13, 24.09], [0.0, 5.41, 26.31], [-1.28, 8.26, 26.48], [-4.97, 8.26, 26.48], [-3.12, 10.93, 26.63], [3.12, 6.8, 28.71], [-1.28, 12.39, 28.86], [1.28, 4.13, 28.86], [0.0, 1.28, 29.03], [-0.01, 5.69, 31.14], [-3.08, 11.23, 31.31], [-1.81, 8.33, 31.25], [-4.33, 8.3, 31.3], [-0.09, 1.26, 33.58], [-1.23, 12.62, 33.7], [1.21, 4.08, 33.49], [2.8, 6.66, 33.67], [3.12, 10.59, 7.41], [-1.25, 8.29, 7.49], [-5.0, 8.29, 7.5], [0.0, 13.87, 7.63], [-0.0, 9.85, 9.85], [-3.12, 7.09, 9.79], [-1.86, 4.14, 9.69], [1.87, 12.41, 9.69], [0.0, 13.68, 12.0], [4.97, 8.26, 12.16], [1.28, 8.26, 12.16], [3.12, 10.93, 12.32], [-3.12, 6.8, 14.39], [-1.28, 4.13, 14.55], [1.28, 12.39, 14.55], [0.0, 9.54, 14.71], [0.0, 13.96, 16.93], [3.12, 11.2, 16.93], [4.37, 8.26, 16.93], [1.88, 8.26, 16.93], [0.0, 9.54, 19.16], [-1.28, 4.13, 19.32], [1.28, 12.39, 19.32], [-3.12, 6.8, 19.48], [3.12, 10.93, 21.55], [-1.28, 8.26, 21.71], [-4.97, 8.26, 21.71], [0.0, 13.68, 21.87], [0.0, 9.83, 24.09], [-3.12, 7.06, 24.09], [-1.88, 4.13, 24.09], [1.88, 12.39, 24.09], [0.0, 13.68, 26.31], [4.97, 8.26, 26.48], [1.28, 8.26, 26.48], [3.12, 10.93, 26.63], [-3.12, 6.8, 28.71], [-1.28, 4.13, 28.86], [1.28, 12.39, 28.86], [0.0, 9.54, 29.03], [0.01, 14.0, 31.24], [3.1, 11.22, 31.25], [4.32, 8.26, 31.33], [1.82, 8.29, 31.24], [0.17, 9.63, 33.64], [-1.29, 4.12, 33.47], [1.31, 12.59, 33.67], [-2.87, 6.73, 33.57], [1.18, 2.98, 53.14], [-2.01, 5.49, 53.12], [-0.84, 4.6, 53.12], [-1.43, 5.05, 50.44], [0.59, 3.43, 50.47], [-3.44, 6.67, 50.47], [0.13, 7.11, 47.71], [-2.01, 5.49, 47.71], [-0.84, 4.6, 47.72], [-1.43, 5.05, 44.98], [0.59, 3.43, 44.98], [-3.44, 6.67, 44.98], [0.13, 7.11, 42.25], [-2.01, 5.49, 42.25], [-0.84, 4.6, 42.25], [-1.47, 5.01, 39.49], [0.61, 3.4, 39.56], [-3.47, 6.71, 39.54], [0.05, 7.01, 36.63], [-2.01, 5.42, 36.89], [-0.85, 4.55, 37.01], [-4.03, 7.11, 53.14], [-0.97, 1.36, 53.12], [0.2, 0.47, 53.12], [-0.39, 0.91, 50.44], [-4.61, 7.56, 50.47], [3.84, 10.8, 50.47], [1.17, 2.98, 47.71], [-0.97, 1.36, 47.71], [0.2, 0.47, 47.72], [-0.39, 0.92, 44.98], [-4.61, 7.56, 44.98], [3.84, 10.8, 44.98], [1.17, 2.98, 42.25], [-0.97, 1.36, 42.25], [0.2, 0.47, 42.25], [-0.4, 0.98, 39.47], [-4.64, 7.6, 39.4], [3.72, 10.81, 38.98], [1.15, 3.15, 36.58], [-0.88, 1.21, 36.09], [0.41, 0.46, 36.05], [3.26, 11.24, 53.14], [0.07, 13.76, 53.12], [1.24, 12.86, 53.12], [0.65, 13.31, 50.44], [2.67, 11.69, 50.47], [4.88, 6.67, 50.47], [-4.03, 7.11, 47.71], [0.07, 13.76, 47.71], [1.24, 12.87, 47.72], [0.65, 13.31, 44.98], [2.67, 11.69, 44.98], [4.88, 6.67, 44.98], [-4.03, 7.11, 42.25], [0.07, 13.76, 42.25], [1.24, 12.87, 42.25], [0.66, 13.27, 39.61], [2.73, 11.59, 39.76], [4.88, 6.75, 39.49], [-3.98, 6.95, 36.81], [0.21, 13.64, 37.07], [1.33, 12.71, 37.22], [4.3, 7.11, 53.14], [1.11, 9.62, 53.12], [2.28, 8.73, 53.12], [1.69, 9.18, 50.44], [3.71, 7.56, 50.47], [-0.32, 10.8, 50.47], [3.26, 11.24, 47.71], [1.11, 9.62, 47.71], [2.28, 8.73, 47.72], [1.7, 9.18, 44.98], [3.71, 7.56, 44.98], [-0.32, 10.8, 44.98], [3.26, 11.24, 42.25], [1.11, 9.62, 42.25], [2.28, 8.73, 42.25], [1.68, 9.2, 39.47], [3.71, 7.63, 39.3], [-0.32, 10.76, 39.47], [3.29, 11.29, 36.12], [1.19, 9.38, 36.08], [1.85, 8.43, 35.14], [-0.9, 11.24, 53.14], [2.15, 5.49, 53.12], [3.32, 4.6, 53.12], [2.73, 5.05, 50.44], [-1.49, 11.69, 50.47], [0.72, 6.67, 50.47], [4.3, 7.11, 47.71], [2.15, 5.49, 47.71], [3.32, 4.6, 47.72], [2.74, 5.05, 44.98], [-1.49, 11.69, 44.98], [0.72, 6.67, 44.98], [4.3, 7.11, 42.25], [2.15, 5.49, 42.25], [3.32, 4.6, 42.25], [2.72, 5.07, 39.51], [-1.49, 11.65, 39.52], [0.71, 6.69, 39.59], [4.58, 6.93, 36.73], [2.32, 5.62, 36.8], [3.34, 4.57, 37.04], [0.14, 7.11, 53.14], [-3.05, 9.62, 53.12], [-1.88, 8.73, 53.12], [-2.47, 9.18, 50.44], [-0.45, 7.56, 50.47], [1.76, 2.54, 50.47], [-0.91, 11.24, 47.71], [-3.05, 9.62, 47.71], [-1.88, 8.73, 47.72], [-2.47, 9.18, 44.98], [-0.45, 7.56, 44.98], [1.76, 2.54, 44.98], [-0.91, 11.24, 42.25], [-3.05, 9.62, 42.25], [-1.88, 8.73, 42.25], [-2.44, 9.17, 39.48], [-0.44, 7.56, 39.35], [1.76, 2.51, 39.33], [-0.84, 11.3, 36.63], [-2.06, 8.8, 36.8], [-1.98, 8.37, 35.38]], "largest_force_eV_per_A": 0.043}, "notes_on_the_results": {"warnings": ["Alone, the slab of SrAs has states deep in its gap, as a face that isn't fully reconstructed does. Its bare levels, the dipole and the work may therefore be far from a real surface's, and so may the line-up where the crystals hardly bond.", "In the slab of BaO₂, the elements' potentials have shifted from the bulk's by amounts that differ by 0.28 eV, and their mean places its edges.", "The joined cell has rearranged, moving an atom of O in BaO₂ by 1.7 Å, and another search could end elsewhere."]}, "run_times": ["structure search with the learned potential PET-MAD and D3 (222 atoms): 372 s on 16 vCPUs (AMD EPYC).", "r²SCAN+rVV10 potentials and edges of a bulk crystal in our DFT code, 2 runs (3 to 12 atoms): 4 to 8 s each on 16 vCPUs (AMD EPYC, Intel Xeon).", "HSE06 band edges of a bulk crystal in our DFT code, 2 runs (3 to 12 atoms): 8 to 22 s each on 16 vCPUs (AMD EPYC).", "r²SCAN+rVV10 relaxation of a slab in our DFT code, 4 runs (96 to 222 atoms): 83 to 3,711 s each on 16 vCPUs (AMD EPYC, Intel Xeon).", "r²SCAN+rVV10 single point of a slab in our DFT code, 3 runs (96 to 222 atoms): 50 to 406 s each on 16 vCPUs (AMD EPYC, Intel Xeon)."]}